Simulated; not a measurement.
{"property": "segregation of a dopant, solute or vacancy to a planar fault", "host": "Ge", "host_structure": "diamond-cubic", "fault": "extrinsic stacking fault on (1 1 1)", "guest": "Bi on a site of Ge, neutral, with its carrier, as in a heavily doped crystal", "series": ["Guests on sites of Ge at the extrinsic stacking fault on (1 1 1) in diamond-cubic Ge"], "definition": "A segregation energy is that of the cell with the guest at a site, less that with it at the reference, 11.1 Å from the fault's middle. A negative one means that the fault binds the guest. The record is for this charge alone, which needn't be the stable one. The dopant's carrier stays in the cell, at 2.6×10²⁰ per cm³, so a shallow one stands for a heavily doped crystal, and not for a lone neutral dopant.", "method": "r²SCAN in VASP 6.6.1, with plane waves and PAW, in a fixed periodic cell of 168 sites, in which the faults lie 23 Å apart and the guest 13.9 Å from its images. The learned potential PET-MAD, which knows no charge, relaxed 24 starts, with the guest or its neighbours pushed off each site. r²SCAN relaxed every atom, from each ideal site, shaken and without symmetry. It took the PAW files Ge and Bi_d, and our own optimiser moved the atoms. Any Bader charges are critic2's, on VASP's grid, and any moments are within the PAW spheres. The plane waves had a cutoff of 350 eV, with Gaussian smearing of 0.05 eV, and energies are taken to zero width. It was relaxed on 3×3×1 k-points, and its energy is on 5×5×2. Each final structure was run with and without spin, on the coarser mesh, unless it had closed shells and a gap of over 0.4 eV, and the lower state kept. HSE06 and PBEsol repeated the main sites as single points on r²SCAN's structures, at 350 and 350 eV. The structures were scaled by 1.004 for PBEsol, which brings the pure host to that functional's own volume. HSE06 began from r²SCAN's spin, at the one k-point (¼, ¼, ¼) and with a coarser grid for the orbitals, and its energies add r²SCAN's change from those to its own mesh and grid. There is no spin–orbit coupling, and no vibration or temperature. Neighbours are listed out to 3.00 Å, or to 1.22 times the nearest one's distance if that is more. The clean fault's and the perfect crystal's values are from smaller cells, with their own meshes and cutoffs.", "known_errors": "No segregation energy has been checked against a measurement. Wider or longer cells moved ten guests' energies by 0.003 eV (3%) on average, and at most by 0.019. A search with about three times the starts, and harder shakes, changed one of 32 cases drawn at random by over 0.01 eV: an interstitial H, by 0.08. None of those guests had a lone pair. Any checks and tests that are quoted were made in another program, our DFT code, on like cells. On 33 cases in semiconductors, the two programs' segregation energies differed on average by 0.005 eV (2%) in r²SCAN and 0.004 (2%) in HSE06, and at most by 0.04 of 1.5 eV.", "doubts": ["Some of these results are doubtful; see the notes after them."], "segregation_energy_on_the_site_nearest_the_fault's_middle_eV": {"r2SCAN": -0.022, "HSE06": -0.026, "PBEsol": -0.001}, "agreement": "A method is within 0.01 of zero, so the sign is unsure. They span 0.025, or 153% of their mean size.", "lowest_site_near_the_fault": {"height_ang": -4.53, "segregation_energy_eV": {"r2SCAN": -0.075, "HSE06": -0.068, "PBEsol": -0.067}}, "sites": [{"height_ang": -1.23, "segregation_energy_eV": {"r2SCAN": -0.022, "HSE06": -0.026, "PBEsol": -0.001}, "r2SCAN": {"without_the_guest": {"stacking": "cubic", "neighbours_ang": "4 Ge at 2.459"}, "neighbours_ang": "1 Ge at 2.691, 3 Ge at 2.701", "move_off_the_site_ang": 0.0, "bader_charge_e": 0.1, "segregation_on_the_coarser_mesh_eV": 0.0}}, {"height_ang": -2.05, "segregation_energy_eV": {"r2SCAN": -0.065, "HSE06": -0.059, "PBEsol": -0.058}, "r2SCAN": {"without_the_guest": {"stacking": "hexagonal", "neighbours_ang": "3 Ge at 2.460, 1 Ge at 2.480"}, "neighbours_ang": "3 Ge at 2.701, 1 Ge at 2.720", "move_off_the_site_ang": 0.0, "bader_charge_e": 0.0, "segregation_on_the_coarser_mesh_eV": -0.071}}, {"height_ang": -4.53, "segregation_energy_eV": {"r2SCAN": -0.075, "HSE06": -0.068, "PBEsol": -0.067}, "r2SCAN": {"without_the_guest": {"stacking": "hexagonal", "neighbours_ang": "3 Ge at 2.460, 1 Ge at 2.480"}, "neighbours_ang": "3 Ge at 2.701, 1 Ge at 2.720", "move_off_the_site_ang": 0.01, "bader_charge_e": 0.0, "segregation_on_the_coarser_mesh_eV": -0.072}}, {"height_ang": -5.35, "segregation_energy_eV": {"r2SCAN": -0.049}, "r2SCAN": {"without_the_guest": {"stacking": "cubic", "neighbours_ang": "4 Ge at 2.460"}, "neighbours_ang": "4 Ge at 2.700", "move_off_the_site_ang": 0.0, "bader_charge_e": 0.1, "segregation_on_the_coarser_mesh_eV": -0.026}}, {"height_ang": -8.63, "segregation_energy_eV": {"r2SCAN": 0.003}, "r2SCAN": {"without_the_guest": {"stacking": "cubic", "neighbours_ang": "4 Ge at 2.460"}, "neighbours_ang": "4 Ge at 2.698", "move_off_the_site_ang": 0.0, "bader_charge_e": 0.1, "segregation_on_the_coarser_mesh_eV": -0.001}}, {"height_ang": -11.09, "role": "the reference", "stands_at_eV": 0.0, "r2SCAN": {"without_the_guest": {"stacking": "cubic", "neighbours_ang": "4 Ge at 2.460"}, "neighbours_ang": "4 Ge at 2.699", "move_off_the_site_ang": 0.0, "bader_charge_e": 0.1}}], "relaxation_volume_at_the_reference_from_the_cell's_pressure_r2SCAN_ang3": 22.1, "clean_fault_r2SCAN": {"energy_mJ_per_m2": 71.8, "expansion_along_the_normal_ang": 0.043, "volume_for_each_site_ang3": 22.95}, "perfect_crystal_r2SCAN": {"space_group": "Fd-3m (227)", "unstrained_cell_to_which_the_indices_refer": {"a_ang": 5.68, "b_ang": 5.68, "c_ang": 5.68, "alpha": 90.0, "beta": 90.0, "gamma": 90.0}, "bulk_modulus_at_fixed_shape_and_sites_GPa": 73, "unstrained_gap_on_its_own_denser_mesh_eV": 0.37}, "structures_r2SCAN": {"about": "The atoms are those nearest the guest, in Å from it, with z along the fault's normal.", "cell_ang": [[12.049, -6.957, 0.0], [0.0, 13.913, 0.0], [0.0, 0.0, 22.998]], "at_a_height_of_-1.23_ang": ["Bi 0.000 0.000 0.000", "Ge 0.002 -0.001 2.691", "Ge -2.203 -1.274 -0.902", "Ge 0.000 2.545 -0.903", "Ge 2.205 -1.274 -0.902", "Ge 2.048 3.521 0.010", "Ge -4.073 0.011 0.010", "Ge -2.047 3.521 0.011", "Ge -2.048 1.183 3.318", "Ge -2.025 -3.535 0.010", "Ge 4.075 0.011 0.009", "Ge 0.001 -2.367 3.317", "Ge 2.051 1.183 3.318", "Ge 2.028 -3.535 0.009", "Ge -2.034 -1.176 -3.362", "Ge 0.002 2.349 -3.362", "Ge 2.038 -1.176 -3.361", "Ge 0.002 -0.001 -4.108"], "at_the_reference": ["Bi 0.000 0.000 0.000", "Ge 2.201 1.271 -0.907", "Ge 0.001 -2.541 -0.907", "Ge -2.201 1.269 -0.908", "Ge 0.001 -0.001 2.700", "Ge -2.028 3.532 0.005", "Ge 2.028 3.532 0.005", "Ge 4.073 -0.010 0.005", "Ge -2.045 -3.522 0.004", "Ge -4.073 -0.011 0.006", "Ge 2.045 -3.524 0.005", "Ge -2.048 -1.184 3.321", "Ge 0.001 2.366 3.321", "Ge 2.051 -1.184 3.321", "Ge -2.027 1.169 -3.349", "Ge 2.029 1.171 -3.348", "Ge 0.000 -2.343 -3.347"]}, "notes_on_the_results": {"doubts": ["In HSE06 a structure had a closed gap at its one k-point."]}, "run_times": ["r²SCAN relaxation of the perfect crystal, in VASP (2 atoms): 169 s on 16 vCPUs (AMD EPYC).", "r²SCAN relaxation of a fault, with single points of it and of the perfect crystal, in VASP (14 atoms): 325 s on 32 vCPUs (AMD EPYC).", "a search of a guest's sites and forms on the learned potential PET-MAD (168 atoms): 93 s on 16 vCPUs (AMD EPYC).", "r²SCAN runs of the wide cell without a guest, in VASP, 2 runs (168 atoms): 1,251 to 3,844 s each on 32 vCPUs (AMD EPYC).", "r²SCAN relaxation and single point of a guest at one site, in VASP, 6 runs (168 atoms): 6,047 to 12,547 s each on 32 vCPUs (AMD EPYC, Intel Xeon).", "HSE06 single points on r²SCAN's structures, in VASP, 4 runs (168 atoms): 1,627 to 2,632 s each on 32 vCPUs (AMD EPYC).", "PBEsol search for the perfect crystal's volume, in VASP (2 atoms): 15 s on 16 vCPUs (AMD EPYC).", "PBEsol single points on r²SCAN's structures, in VASP, 4 runs (168 atoms): 3,137 to 4,438 s each on 32 vCPUs (AMD EPYC, Intel Xeon)."]}